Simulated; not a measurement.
{"material": "P-6m2 MoP(10-11) on I-42m Cu₂HgSiTe₄(110)", "family": "metals on semiconductors and insulators", "design": {"substrate": "Cu2HgSiTe4", "film": "MoP", "fit": 1}, "method": "One abrupt interface between two stoichiometric slabs in vacuum, at 0 K, with the film strained to the substrate. Indices are on the axes of each space group's standard setting. Each crystal was relaxed beforehand in r²SCAN+rVV10 in VASP. The learned potential PET-MAD ranked its faces and endings, and with D3 chose the arrangement, and but for magnetic metals and some other magnets set the film's thinning and inner displacements and each slab's far face, which DFT holds as they are. r²SCAN+rVV10 in our DFT code (PAW, 480 eV, dipole correction) relaxed up to 6 Å on each side of the interface, and the same atoms of each slab alone, for up to three pairs of endings. The values are those of the pair with the highest work of separation less the cost of its two cuts, which is the potential's less what the bare slabs gain in DFT. Band edges are those of the unstrained bulk crystals in HSE06, plus any spin–orbit shift from r²SCAN in VASP, lined up by the atoms' potentials in each slab's middle, and followed to the interface along any field there.", "check_against_measurements": {"summary": "The barriers were compared with published measurements on 249 pairs, whatever face was measured and with a pair's two barriers related by its measured gap, and were 0.45 eV off for electrons and 0.53 for holes (root mean square), with the largest misses on wide gaps. Their differences between two substrates under one metal beat predicting none, though for electrons only narrowly without the gaps of over 5 eV, but those between two metals on one substrate didn't: they were 0.44 eV off against 0.38, though 70% of those measured at 0.2 eV or more had the right sign. The works were compared with those of 62 pairs, mostly from liquid drops on ceramics or glass and then raised by 28% (the median by which the solid metals' calculated surface energies exceed their liquids' measured surface tensions), and were 0.76 J/m² too high on average, most of all on nitrides, SiC and diamond, and their differences were worse than predicting none (1.04 against 0.54 J/m²). The dipole is unchecked. Where two metals' barriers were calculated to differ by 0.65 eV or more, the measured difference was typically a third of that, so a ranking of metals is the calculation's, and may not hold in real contacts. The 25 electron barriers that were calculated at 0.6 eV or less, with 1.5 eV or more for holes, were 0.5 eV too low on average. About a fifth of the library was added after this comparison: most of its magnets, ordered alloys and semimetals, every crystal of over 24 atoms, and those with Pr, Nd or a noble gas. Eleven electron barriers with those metals, seven of them Cr's, were then 0.77 eV off, or 0.43 without Cr on BN, which was 2.2 eV too low. Three more were stopped unfinished.", "properties": {"electron barrier": {"bar": "missed, with an error in a change of substrate of 0.63 eV, against a bar of 0.40 and 1.31 for predicting no change", "least_change_taken_as_resolved": "0.65 eV"}, "hole barrier": {"bar": "missed, with an error in a change of substrate of 0.80 eV, against a bar of 0.40 and 1.71 for predicting no change", "least_change_taken_as_resolved": "0.8 eV"}}, "failed": {"a barrier's change between two metals on one substrate": "an error of 0.44 eV, against a bar of 0.40 and 0.38 for predicting no change", "work of separation": "an error in a change of 1.04 J/m², against a bar of 0.45 and 0.54 for predicting no change"}}, "known_limit": "Against measurements of liquid metals on crystals with a gap, this method's works of separation did worse than predicting no change. They are those of ideal, clean faces, and can be many times the measured ones, above all on diamond, SiC and nitrides. Our DFT code often warns that a k-mesh, which is shifted off Γ, lacks the crystal's symmetry. For 107 bulk crystals with that warning, the HSE06 gaps were within 0.1 eV of VASP's. Its effect on the slabs is untested.", "warnings": ["Spin–orbit coupling may close or invert Cu₂HgSiTe₄'s gap, which these edges don't allow for, so they may be out by a few tenths of an eV.", "Nothing tests how far the two crystals would react in time, or whether this interface could be grown. Other faces, endings or oxygen contents can give very different values."], "caution": "Some of these results are doubtful; see the notes after them.", "substrate": {"formula": "Cu2HgSiTe4", "space_group": "I-42m", "lattice_lengths_A": [6.121, 6.121, 11.793], "face": "(110)", "cells_in_the_ending": 1, "outer_planes_before_relaxing": "CuTe, HgSiTe₂ at 2.2 Å (the cut goes through a plane of Cu₂Te₂, and leaves it partly filled, with CuTe)", "on_the_relaxed_bare_face": "each element's outermost atom lies at a depth of 0.0 Å for Te, 0.8 Å for Cu, 2.1 Å for Si and 2.8 Å for Hg", "hse06_gap_eV": 0.69, "r2scan_rvv10_gap_without_spin_orbit_coupling_eV": 0.3, "spin_orbit_coupling_included": true, "bare_ionisation_energy_eV": 5.21, "bare_electron_affinity_eV": 4.51}, "film": {"formula": "MoP", "space_group": "P-6m2", "lattice_lengths_A": [3.229, 3.229, 3.18], "face": "(10-11)", "cells_in_the_ending": 1, "outer_planes_before_relaxing": "Mo, P at 0.4 Å, Mo at 2.1 Å, P at 2.5 Å", "on_the_relaxed_bare_face": "each element's outermost atom lies at a depth of 0.0 Å for P and 0.1 Å for Mo", "note": "The lattice lengths are the unstrained crystal's, and the bare levels the strained film's.", "bare_work_function_eV": 4.56}, "fit": "8 cells of MoP(10-11) on 2 of Cu₂HgSiTe₄(110), with [11-2-3] along [1-10], in 102.1 Å² and 192 atoms; the film is strained by −2.2% and −4.5% in the plane and +2.1% along its normal", "values": {"electron_barrier_eV": 0.33, "hole_barrier_eV": 0.37, "work_of_separation_J_per_m2": 1.72, "shortest_distance_across_A": 2.4, "interface_dipole_eV": -0.28}, "standard_errors": {}, "definitions": {"electron_barrier_eV": "The substrate's conduction edge less the Fermi level.", "hole_barrier_eV": "The Fermi level less the substrate's valence edge.", "work_of_separation_J_per_m2": "The energy to part the interface into two relaxed slabs, with the film still strained.", "shortest_distance_across_A": "The shortest distance between an atom of the substrate and one of the film.", "interface_dipole_eV": "How far joining raises the film's levels against the substrate's, from where a common vacuum level puts them."}, "search": ["the learned potential PET-MAD, with D3's dispersion, relaxed 32 placings, and has a work of separation of 1.80 J/m² for this one", "Cu₂HgSiTe₄ ends, before relaxing and in one cell of its face, in CuTe, HgSiTe₂ at 2.2 Å (the cut goes through a plane of Cu₂Te₂, and leaves it partly filled, with CuTe)", "MoP ends, before relaxing and in one cell of its face, in Mo, P at 0.4 Å, Mo at 2.1 Å, P at 2.5 Å"], "other_endings": [], "bonding": "shortest distance across 2.40 Å (P–Cu, the film's atom first); contacts within 1.17 times their covalent radii and 0.7 Å of both atoms' shortest: P–Cu 2.9 per nm² at 2.40–2.56 Å, Mo–Si 2.9 per nm² at 2.51–2.68 Å, Mo–Cu 4.9 per nm² at 2.62–2.87 Å, Mo–Te 7.8 per nm² at 2.68–3.04 Å, P–Te 1.0 per nm² at 2.79 Å, Mo–Hg 3.9 per nm² at 2.80–3.00 Å", "structure": {"cell_A": [[5.123, 6.979, 0.0], [-9.507, 6.979, 0.0], [0.0, 0.0, 51.2]], "symbols": "Cu Te Hg Si Te Te Te Cu Cu Te Hg Si Te Te Te Cu Cu Te Hg Si Te Te Te Cu Cu Te Hg Si Te Te Te Cu Cu Te Hg Si Te Te Te Cu Cu Te Hg Si Te Te Te Cu Cu Te Hg Si Te Te Te Cu Cu Te Hg Si Te Te Te Cu Cu Te Hg Si Te Te Te Cu Cu Te Hg Si Te Te Te Cu Cu Te Hg Si Te Te Te Cu Cu Te Hg Si Te Te Te Cu P Mo P Mo P Mo P Mo P Mo P Mo P Mo P Mo P Mo P Mo P Mo P Mo P Mo P Mo P Mo P Mo P Mo P Mo P Mo P Mo P Mo P Mo P Mo P Mo P Mo P Mo P Mo P Mo P Mo P Mo P Mo P Mo P Mo P Mo P Mo P Mo P Mo P Mo P Mo P Mo P Mo P Mo P Mo P Mo P Mo P Mo P Mo P Mo", "substrate_atoms": 96, "positions_from_the_learned_potential_A": [[-5.23, 7.48, 7.49], [-3.03, 7.94, 6.64], [-6.41, 10.48, 9.42], [5.09, 7.0, 8.76], [-7.08, 7.72, 9.06], [-4.01, 11.46, 8.6], [-3.42, 7.92, 10.84], [-1.23, 3.53, 10.93], [-5.76, 6.95, 11.12], [1.23, 4.42, 11.28], [0.0, 0.0, 13.23], [2.56, 3.49, 13.23], [-4.48, 11.12, 13.23], [-6.83, 7.92, 13.23], [1.27, 4.43, 15.21], [-5.85, 6.98, 15.39], [-1.1, 3.49, 15.39], [-3.48, 7.92, 15.57], [2.56, 3.49, 17.56], [0.0, 0.0, 17.56], [-7.05, 7.63, 17.56], [-4.27, 11.41, 17.56], [-3.48, 7.92, 19.54], [-1.1, 3.49, 19.72], [1.47, 6.98, 19.72], [1.27, 4.43, 19.9], [0.0, 0.0, 21.88], [2.56, 3.49, 21.88], [-4.48, 11.12, 21.88], [-6.83, 7.92, 21.88], [1.27, 4.43, 23.87], [-5.85, 6.98, 24.05], [-1.1, 3.49, 24.05], [-3.48, 7.92, 24.23], [2.56, 3.49, 26.21], [0.0, 0.0, 26.21], [-7.05, 7.63, 26.21], [-4.27, 11.41, 26.21], [-3.38, 7.78, 28.32], [-0.97, 3.61, 28.29], [-5.85, 7.01, 28.42], [1.38, 4.37, 28.53], [3.71, 7.62, 31.18], [-5.79, 10.0, 31.62], [-4.76, 11.74, 29.98], [-7.24, 8.54, 30.03], [1.15, 5.11, 31.74], [-8.35, 6.23, 31.44], [2.08, 7.48, 7.49], [-0.83, 0.96, 6.64], [-4.22, 3.5, 9.42], [-2.22, 7.0, 8.76], [0.24, 7.72, 9.06], [-1.82, 4.48, 8.6], [-1.23, 0.94, 10.84], [-3.42, 10.51, 10.93], [1.55, 6.95, 11.12], [-0.97, 11.4, 11.28], [-2.19, 6.98, 13.23], [-4.75, 3.49, 13.23], [-2.29, 4.14, 13.23], [0.48, 7.92, 13.23], [-0.92, 11.41, 15.21], [1.47, 6.98, 15.39], [-3.29, 10.47, 15.39], [3.83, 7.92, 15.57], [-4.75, 3.49, 17.56], [-2.19, 6.98, 17.56], [0.27, 7.63, 17.56], [-2.08, 4.43, 17.56], [3.83, 7.92, 19.54], [-3.29, 10.47, 19.72], [-5.85, 6.98, 19.72], [-0.92, 11.41, 19.9], [-2.19, 6.98, 21.88], [-4.75, 3.49, 21.88], [-2.29, 4.14, 21.88], [0.48, 7.92, 21.88], [-0.92, 11.41, 23.87], [1.47, 6.98, 24.05], [-3.29, 10.47, 24.05], [3.83, 7.92, 24.23], [-4.75, 3.49, 26.21], [-2.19, 6.98, 26.21], [0.27, 7.63, 26.21], [-2.08, 4.43, 26.21], [-1.25, 1.06, 28.28], [-3.13, 10.33, 28.58], [1.71, 6.8, 28.06], [-5.86, 4.39, 28.59], [-2.96, 9.4, 31.18], [-4.47, 3.92, 30.9], [-1.98, 4.28, 30.59], [0.16, 8.4, 31.19], [-5.51, 6.21, 31.45], [-2.05, 6.35, 32.04], [1.23, 6.38, 44.56], [0.65, 4.13, 44.0], [-0.69, 5.19, 42.35], [1.28, 6.45, 41.97], [-0.07, 7.45, 40.21], [-0.67, 5.21, 39.85], [0.99, 5.36, 38.08], [-0.05, 7.47, 37.71], [-0.96, 4.13, 35.9], [1.02, 5.39, 35.61], [-0.37, 6.45, 33.84], [-1.44, 8.53, 33.48], [-7.82, 9.0, 44.56], [-8.4, 6.74, 44.0], [-0.23, 0.83, 42.35], [-7.77, 9.07, 41.97], [0.38, 3.09, 40.21], [-0.21, 0.85, 39.85], [-8.06, 7.98, 38.08], [0.39, 3.12, 37.73], [4.65, 6.76, 35.98], [-8.02, 8.01, 35.62], [0.16, 2.06, 33.57], [-0.9, 4.19, 33.45], [-1.33, 2.9, 44.56], [3.22, 7.62, 44.0], [1.87, 8.68, 42.35], [-1.28, 2.96, 41.97], [-2.64, 3.97, 40.21], [1.89, 8.7, 39.85], [-1.58, 1.87, 38.05], [-2.62, 3.98, 37.71], [1.62, 7.64, 35.9], [-1.54, 1.89, 35.54], [-2.9, 2.9, 33.66], [-4.01, 5.0, 33.54], [-5.26, 12.49, 44.56], [-5.83, 10.23, 44.0], [2.33, 4.32, 42.35], [-5.21, 12.56, 41.97], [2.94, 6.58, 40.21], [2.35, 4.34, 39.85], [-5.5, 11.46, 38.1], [2.96, 6.61, 37.72], [2.08, 3.27, 36.0], [-5.44, 11.47, 35.66], [2.82, 5.58, 33.89], [1.65, 7.6, 33.41], [-4.8, 8.13, 44.56], [-5.38, 5.87, 44.0], [-6.72, 6.94, 42.35], [-4.75, 8.19, 41.97], [-6.11, 9.2, 40.21], [-6.7, 6.96, 39.85], [-5.04, 7.09, 38.09], [-6.08, 9.21, 37.76], [-6.99, 5.88, 36.03], [-5.03, 7.11, 35.63], [-6.42, 8.17, 33.72], [2.13, 3.37, 33.61], [-2.24, 11.62, 44.56], [-2.82, 9.36, 44.0], [-4.16, 10.43, 42.35], [-2.19, 11.68, 41.97], [-3.55, 12.69, 40.21], [-4.14, 10.45, 39.85], [-2.48, 10.58, 38.08], [-3.53, 12.7, 37.76], [-4.43, 9.35, 36.0], [-2.47, 10.6, 35.61], [-3.81, 11.63, 33.61], [4.76, 6.8, 33.63], [-1.78, 7.26, 44.56], [-2.36, 5.0, 44.0], [-3.7, 6.07, 42.35], [-1.73, 7.32, 41.97], [-3.09, 8.33, 40.21], [-3.68, 6.08, 39.85], [-2.02, 6.22, 38.08], [-3.06, 8.33, 37.75], [-4.0, 4.98, 35.94], [-2.03, 6.24, 35.6], [-3.42, 7.27, 33.72], [-4.43, 9.4, 33.63], [-4.34, 3.77, 44.56], [0.2, 8.49, 44.0], [-1.14, 9.56, 42.35], [-4.3, 3.83, 41.97], [-5.65, 4.84, 40.21], [-1.12, 9.57, 39.85], [0.54, 9.71, 38.06], [-5.63, 4.84, 37.74], [-1.42, 8.5, 35.94], [0.55, 9.72, 35.56], [-0.87, 10.75, 33.69], [-6.97, 5.92, 33.67]], "relaxed_positions_A": [[-5.23, 7.48, 7.49], [-3.03, 7.94, 6.64], [-6.41, 10.48, 9.42], [5.09, 7.0, 8.76], [-7.08, 7.72, 9.06], [-4.01, 11.46, 8.6], [-3.42, 7.92, 10.84], [-1.23, 3.53, 10.93], [-5.76, 6.95, 11.12], [1.23, 4.42, 11.28], [0.0, 0.0, 13.23], [2.56, 3.49, 13.23], [-4.48, 11.12, 13.23], [-6.83, 7.92, 13.23], [1.27, 4.43, 15.21], [-5.85, 6.98, 15.39], [-1.1, 3.49, 15.39], [-3.48, 7.92, 15.57], [2.56, 3.49, 17.56], [0.0, 0.0, 17.56], [-7.05, 7.63, 17.56], [-4.27, 11.41, 17.56], [-3.48, 7.92, 19.54], [-1.1, 3.49, 19.72], [1.47, 6.98, 19.72], [1.27, 4.43, 19.9], [0.0, 0.0, 21.88], [2.56, 3.49, 21.88], [-4.48, 11.12, 21.88], [-6.83, 7.92, 21.88], [1.27, 4.43, 23.87], [-5.85, 6.98, 24.05], [-1.1, 3.49, 24.05], [-3.48, 7.92, 24.23], [2.56, 3.49, 26.21], [0.0, 0.0, 26.21], [-7.05, 7.63, 26.21], [-4.27, 11.41, 26.21], [-3.37, 7.78, 28.34], [-1.05, 3.56, 28.3], [-5.84, 6.98, 28.38], [1.3, 4.33, 28.5], [3.71, 7.62, 31.23], [-5.79, 9.98, 31.62], [-4.78, 11.7, 29.94], [-7.24, 8.59, 29.97], [1.16, 5.08, 31.75], [-8.39, 6.07, 31.48], [2.08, 7.48, 7.49], [-0.83, 0.96, 6.64], [-4.22, 3.5, 9.42], [-2.22, 7.0, 8.76], [0.24, 7.72, 9.06], [-1.82, 4.48, 8.6], [-1.23, 0.94, 10.84], [-3.42, 10.51, 10.93], [1.55, 6.95, 11.12], [-0.97, 11.4, 11.28], [-2.19, 6.98, 13.23], [-4.75, 3.49, 13.23], [-2.29, 4.14, 13.23], [0.48, 7.92, 13.23], [-0.92, 11.41, 15.21], [1.47, 6.98, 15.39], [-3.29, 10.47, 15.39], [3.83, 7.92, 15.57], [-4.75, 3.49, 17.56], [-2.19, 6.98, 17.56], [0.27, 7.63, 17.56], [-2.08, 4.43, 17.56], [3.83, 7.92, 19.54], [-3.29, 10.47, 19.72], [-5.85, 6.98, 19.72], [-0.92, 11.41, 19.9], [-2.19, 6.98, 21.88], [-4.75, 3.49, 21.88], [-2.29, 4.14, 21.88], [0.48, 7.92, 21.88], [-0.92, 11.41, 23.87], [1.47, 6.98, 24.05], [-3.29, 10.47, 24.05], [3.83, 7.92, 24.23], [-4.75, 3.49, 26.21], [-2.19, 6.98, 26.21], [0.27, 7.63, 26.21], [-2.08, 4.43, 26.21], [-1.29, 1.02, 28.29], [-3.12, 10.34, 28.51], [1.71, 6.73, 28.01], [-5.84, 4.37, 28.63], [-2.95, 9.42, 31.17], [-4.5, 3.92, 31.08], [-2.01, 4.26, 30.63], [0.14, 8.35, 31.19], [-5.63, 6.3, 31.44], [-2.02, 6.36, 31.99], [1.25, 6.45, 44.6], [0.67, 4.19, 44.05], [-0.67, 5.26, 42.39], [1.3, 6.51, 42.01], [-0.06, 7.52, 40.26], [-0.65, 5.28, 39.89], [1.0, 5.4, 38.11], [-0.04, 7.51, 37.75], [-0.95, 4.13, 35.94], [1.04, 5.39, 35.63], [-0.37, 6.4, 33.85], [-1.44, 8.48, 33.51], [-7.8, 9.07, 44.6], [-8.38, 6.81, 44.05], [-0.21, 0.9, 42.39], [-7.75, 9.13, 42.01], [0.4, 3.16, 40.26], [-0.19, 0.91, 39.89], [-8.05, 8.03, 38.12], [0.41, 3.16, 37.76], [4.65, 6.76, 36.02], [-8.02, 8.02, 35.65], [0.19, 2.04, 33.62], [-0.9, 4.17, 33.46], [-1.31, 2.96, 44.6], [3.24, 7.68, 44.05], [1.89, 8.75, 42.39], [-1.26, 3.02, 42.01], [-2.62, 4.03, 40.26], [1.91, 8.76, 39.89], [-1.56, 1.91, 38.08], [-2.61, 4.02, 37.74], [1.62, 7.64, 35.94], [-1.53, 1.89, 35.55], [-2.91, 2.87, 33.68], [-4.0, 4.98, 33.49], [-5.24, 12.55, 44.6], [-5.82, 10.3, 44.05], [2.35, 4.39, 42.39], [-5.19, 12.62, 42.01], [2.96, 6.65, 40.26], [2.37, 4.4, 39.89], [-5.49, 11.5, 38.12], [2.97, 6.64, 37.76], [2.1, 3.28, 36.04], [-5.41, 11.46, 35.68], [2.84, 5.56, 33.93], [1.66, 7.56, 33.42], [-4.78, 8.19, 44.6], [-5.36, 5.93, 44.05], [-6.7, 7.0, 42.39], [-4.73, 8.26, 42.01], [-6.09, 9.26, 40.26], [-6.68, 7.02, 39.89], [-5.02, 7.13, 38.12], [-6.06, 9.25, 37.79], [-7.0, 5.88, 36.06], [-5.02, 7.11, 35.64], [-6.41, 8.17, 33.77], [2.15, 3.36, 33.63], [-2.22, 11.68, 44.6], [-2.8, 9.42, 44.05], [-4.14, 10.49, 42.39], [-2.17, 11.75, 42.01], [-3.53, 12.75, 40.26], [-4.12, 10.51, 39.89], [-2.46, 10.62, 38.11], [-3.51, 12.75, 37.8], [-4.42, 9.34, 36.03], [-2.47, 10.6, 35.64], [-3.79, 11.62, 33.54], [4.8, 6.76, 33.67], [-1.76, 7.32, 44.6], [-2.34, 5.06, 44.05], [-3.69, 6.13, 42.39], [-1.71, 7.39, 42.01], [-3.07, 8.39, 40.26], [-3.66, 6.15, 39.89], [-2.01, 6.26, 38.1], [-3.05, 8.37, 37.78], [-3.99, 4.98, 35.94], [-2.03, 6.25, 35.61], [-3.42, 7.24, 33.72], [-4.41, 9.39, 33.63], [-4.32, 3.83, 44.6], [0.22, 8.55, 44.05], [-1.12, 9.62, 42.39], [-4.28, 3.9, 42.01], [-5.63, 4.9, 40.26], [-1.1, 9.64, 39.89], [0.55, 9.75, 38.08], [-5.6, 4.88, 37.77], [-1.41, 8.5, 35.97], [0.56, 9.72, 35.57], [-0.89, 10.74, 33.74], [-7.0, 5.93, 33.7]], "largest_force_eV_per_A": 0.064}, "notes_on_the_results": {"warnings": ["Cu₂HgSiTe₄'s bare levels, and so the dipole, are those of its partly filled plane, and may be far from a real surface's. So may the line-up, where the crystals hardly bond.", "The joined cell has rearranged, moving an atom of Cu in Cu₂HgSiTe₄ by 3.1 Å, and another search could end elsewhere.", "The crystals have begun to react or mix, and the values include that. These atoms have lost at least half of their shortest bonds to their own crystal, and are bonded to the other: 1 Te of Cu₂HgSiTe₄ (from Cu to Mo)."]}, "run_times": ["structure search with the learned potential PET-MAD and D3 (192 atoms): 783 s on 16 vCPUs (AMD EPYC).", "r²SCAN+rVV10 potentials and edges of a bulk crystal in our DFT code (8 atoms): 10 s on 16 vCPUs (AMD EPYC).", "HSE06 band edges of a bulk crystal in our DFT code (8 atoms): 24 s on 16 vCPUs (AMD EPYC).", "r²SCAN+rVV10 relaxation of a slab in our DFT code, 3 runs (96 to 192 atoms): 126 to 860 s each on 16 vCPUs (AMD EPYC, Intel Xeon).", "r²SCAN+rVV10 single point of a slab in our DFT code (192 atoms): 857 s on 60 vCPUs (AMD EPYC).", "r²SCAN+rVV10 single point of a slab in our DFT code, 2 runs (96 atoms): 103 to 256 s each on 16 vCPUs (Intel Xeon)."]}